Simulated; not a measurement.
{"formula": "Fr2LiH3", "space_group": "Cmcm", "property": "band gap", "method": {"name": "HSE06, without phonons or spin–orbit coupling, but for the values that name the coupling", "program": "dft", "known_error": "In our tests on 150 semiconductors to which it gave 1 to 4 eV, HSE06 missed the measured gap by 0.3 eV on average, and was up to about 1 eV too narrow in ionic ones."}, "notes": ["HSE06's band edges were sought on its k-mesh, at points where the ground state's bands lie at or near their edges, and where its own levels pointed to a narrower gap. So a place that symmetry doesn't fix is usually taken from those bands, and is only rough.", "The change that spin–orbit coupling makes to the gap is from HSE06 made self-consistent with it.", "Coordinates of k are in the reciprocal axes of the conventional cell.", "The remaining notes are on the crystal's structure and ground state.", "Nearly all the compounds of Fr from which the hull is built are copies of like elements' compounds, so a missing competing phase is likelier than usual."], "structure": {"cell": {"a": 14.138, "b": 6.626, "c": 6.281}, "sites": [["Fr", "8g", 0.1492, 0.2428, 0.25], ["Li", "4c", 0, 0.8284, 0.25], ["H", "4a", 0, 0, 0], ["H", "8g", 0.123, 0.7078, 0.25]], "relaxed_in": "r²SCAN+rVV10", "starting_structure": "a guess, made by putting other elements into another crystal's structure, with its cell estimated from like compounds, by learned potentials and a fit to DFT's volumes"}, "values": {"band_gap_eV": 3.72, "gap_type": "indirect", "valence_top_at": "near k = (0, 0, 0.3)", "conduction_bottom_at": "near k = (0.5, 0.5, 0.43)", "least_direct_gap_eV": 3.78, "least_direct_gap_at": "near k = (0.5, 0.49, 0.46)", "band_gap_with_spin_orbit_eV": 3.68, "least_direct_gap_with_spin_orbit_eV": 3.73}, "ground_state": {"method": "r²SCAN+rVV10", "program": "dft", "energy_above_hull_meV_per_atom": 20, "band_gap_eV": 3.13, "band_gap_with_spin_orbit_eV": 3.11, "magnetic_order": "none"}, "run_times": {"this_property": ["HSE06 single point with band energies, 2 runs (12 atoms, 3×3×3 k-mesh): 6 s (bands at 3 k-points) and 10 s (bands at 9 k-points) on 16 vCPUs.", "HSE06+SOC single point with band energies (12 atoms, 3×3×3 k-mesh, bands at 3 k-points): 19 min on 32 vCPUs (Intel Xeon).", "Together these used 10 vCPU-hours."]}}